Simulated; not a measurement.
{"property": "how strain changes a point defect's energies", "host": "monoclinic ZrO2", "formula": "ZrO2", "defect": "Ga on a site of Zr paired with Nb on a site of Zr", "symbol": "Ga_Zr–Nb_Zr", "method": "Plane-wave PAW DFT, in a supercell of 144 sites with one k-point away from Γ, Gaussian smearing of 0.01 eV and no symmetry, at 0 K and without vibrations, dispersion or spin–orbit coupling. Each charge starts from its own lowest site, structure and spin, which a search of many sites, rebonded shapes and random moves had found in r²SCAN and HSE06, without strain and with an older build. HSE06 relaxed the atoms to 0.005 eV/Å without strain, and to 0.01 at each strain of the series. DD-r²SCAN and r²SCAN each moved the atoms again, without strain. Each method has its own lattice and elastic constants, and its cutoff's middle is 510 eV in HSE06, 570 eV in DD-r²SCAN and 570 eV in r²SCAN. DD-r²SCAN is a dielectric-dependent global hybrid on r²SCAN, whose 20.6% of exact exchange is the inverse of r²SCAN's optical permittivity. Each relaxed cell was searched for lower electronic states, with an open shell's net spin held. A strained one starts from the unstrained structure and magnetic order, so another form may come lower under strain. Dipoles come from the stress less the perfect supercell's, averaged over the defect's own symmetry. Charged formation energies have Kumagai and Oba's correction, with r²SCAN's static permittivity and its slope in the strain. Their dipoles take the band edge's own slope, in place of the program's estimated offset.", "known_error": "Against measurements, and as a share of their mean size, HSE06 missed the volumes of 12 dopants in Si, Ge, GaAs and diamond by 20% on average, the pressure shifts of 16 levels in Si, Ge, GaAs and InP by 19%, and the traceless dipoles of 6 defects in Si and diamond by 26%, with every clear sign right. Most of those levels' shifts are largely the band's own. No other host was checked, and so no oxide or nitride.", "definitions": "Strain and stress are positive in tension. The conventional cell's a lies along x and its b in the plane of x and y, and tensors are listed as xx, yy, zz, yz, xz and xy. The elastic dipole is minus the formation energy's slope in the strain, with the atoms' chemical potentials fixed. The relaxation volume is that energy's slope in the pressure, where 1 Å³ is 6.24 meV/GPa. It's the crystal's change of volume at a fixed number of sites. An atom's listed neighbours are only its nearest, and may leave out bonds that are over about a tenth longer. A charged defect's values depend on where its electrons go, and have the Fermi level tied to the valence band's top unless they name the conduction band. Where a strain splits either edge, dipoles and slopes take its mean, while the series takes the highest valence state and the lowest conduction one. Under biaxial strain the crystal is a film on the named plane with a free face, and under uniaxial stress a bar along the named direction with free sides, both by linear elasticity. The values hold only for the printed form and its copies under the host's symmetry. Any form on an unlike site or along an unlike bond wasn't strained, though it can lie close in energy and have slopes of the other sign.", "notes": ["At the charge -2: In the search this pair lay above its separated parts at every Fermi level, so it isn't bound, and would last only while they can't move.", "By the search it can also take the charge +1 and +2, at which it wasn't strained.", "All the methods share a supercell and k-point that needn't have the host's symmetry. Where an unpaired electron has nearly equal orbitals to choose from, that can pick one or turn the dipole."], "host_crystal": {"space_group": "P2_1/c", "a_b_c_Å": {"HSE06": [5.15, 5.197, 5.323], "DD-r²SCAN": [5.135, 5.199, 5.305], "r²SCAN": [5.153, 5.225, 5.33]}, "β_in_HSE06_degrees": 99.6, "volume_per_atom_Å3": {"HSE06": 11.71, "DD-r²SCAN": 11.65, "r²SCAN": 11.8}, "bulk_modulus_GPa": {"HSE06": 203, "DD-r²SCAN": 185, "r²SCAN": 176}, "elastic_constants_in_HSE06_GPa": {"C11": 344, "C12": 177, "C13": 107, "C15": 45, "C22": 393, "C23": 170, "C25": -6, "C33": 293, "C35": 1, "C44": 87, "C46": -10, "C55": 92, "C66": 130}, "band_gap_eV": {"HSE06": 5.3, "DD-r²SCAN": 6.02, "r²SCAN": 4.15}, "gap_under_pressure_meV_per_GPa": {"HSE06": -3.6, "DD-r²SCAN": 1.9, "r²SCAN": 0.8}, "dipole_to_add_per_unit_charge_for_the_conduction_band_in_HSE06_eV": [0.1, 3.7, -3.5, 0.0, -2.1, 0.0]}, "states": [{"charge": 0, "net_spin_μB": 0, "structure_in_HSE06": {"point_group_within_0.1_Å": "1", "in_words": "One Nb has 7 O at 1.92 to 2.33 Å, and lies on a site of Zr, which in the perfect crystal has 7 neighbours at a mean 2.15 Å. One Ga has 5 O at 1.92 to 2.08 Å and 1 O at 2.23 Å, and lies 0.18 Å from a site of Zr, which in the perfect crystal has 7 neighbours at a mean 2.15 Å. The host's other largest moves are O by 0.37 Å.", "nearest_atoms_Å": ["Nb -0.16 -1.08 1.38", "Ga 0.16 1.08 -1.38", "O -1.34 0.25 2.09", "O -1.44 2.12 -1.58", "O 1.46 -0.29 0.66", "O -1.75 -2.23 1.05", "O -0.80 -0.43 -0.44", "O -0.53 0.31 -3.12", "O 0.94 2.27 0.07", "O 0.47 -2.56 2.70", "O 1.75 -0.04 -2.11", "O 0.90 -0.11 3.06", "O 1.37 2.58 -2.50", "O 0.92 -2.73 0.14"]}, "Bader_charges_and_volumes_in_HSE06": "Nb +2.94 e and 8.9 Å³; Ga +2.05 e and 7.5 Å³; the perfect host's O -1.36 e and 12.7 Å³; the perfect host's Zr +2.73 e and 9.8 Å³", "elastic_dipole_eV": {"HSE06": [-10.6, -13.7, -3.8, -0.2, 0.9, -2.3], "DD-r²SCAN": [-10.9, -15.6, -3.5, -0.2, 0.8, -2.5], "r²SCAN": [-9.7, -14.2, -2.8, -0.1, 0.8, -2.5]}, "relaxation_volume_Å3": {"HSE06": -6.3, "DD-r²SCAN": -6.0, "r²SCAN": -5.6}, "slopes_of_the_formation_energy": {"meV_per_%_of_biaxial_strain": {"(0 0 1)": {"HSE06": 210, "DD-r²SCAN": 232, "r²SCAN": 213}}, "meV_per_%_of_strain_under_uniaxial_stress": {"[1 0 0]": {"HSE06": 51, "DD-r²SCAN": 43, "r²SCAN": 39}}}}, {"charge": -1, "net_spin_μB": 1, "structure_in_HSE06": {"point_group_within_0.04_Å": "1", "in_words": "One Ga has 5 O at 1.93 to 2.07 Å and 1 O at 2.27 Å, and lies 0.19 Å from a site of Zr, which in the perfect crystal has 7 neighbours at a mean 2.15 Å. One Nb has 7 O at 2.00 to 2.26 Å, and lies on a site of Zr, which in the perfect crystal has 7 neighbours at a mean 2.15 Å. The largest moments, in μB, are 0.76 on Nb.", "nearest_atoms_Å": ["Ga 1.17 -0.21 1.04", "Nb -1.16 0.21 -1.03", "O -0.43 0.85 0.79", "O 0.19 -1.67 1.90", "O 0.43 -0.96 -0.75", "O -0.01 1.65 -1.79", "O 1.95 1.05 2.48", "O 2.74 -1.29 0.26", "O -2.73 1.28 -0.07", "O -1.80 -1.32 -2.45", "O -2.30 1.22 -2.68", "O -2.27 -1.35 0.18", "O 2.40 1.32 -0.10"]}, "Bader_charges_and_volumes_in_HSE06": "Ga +2.04 e and 7.6 Å³; Nb +2.56 e and 10.3 Å³", "elastic_dipole_eV": {"HSE06": [-4.9, -11.6, -4.1, -1.5, 0.7, -4.2], "DD-r²SCAN": [-4.4, -13.1, -2.1, -1.2, 0.5, -4.5], "r²SCAN": [-4.0, -12.5, -2.0, -1.2, 0.3, -4.5]}, "relaxation_volume_Å3": {"HSE06": -4.4, "DD-r²SCAN": -2.9, "r²SCAN": -2.9}, "relaxation_volume_with_the_Fermi_level_at_the_conduction_band_Å3": {"HSE06": -3.8, "DD-r²SCAN": -3.2, "r²SCAN": -3.0}, "slopes_of_the_formation_energy": {"meV_per_%_of_biaxial_strain": {"(0 0 1)": {"HSE06": 128, "DD-r²SCAN": 156, "r²SCAN": 147}}, "meV_per_%_of_strain_under_uniaxial_stress": {"[1 0 0]": {"HSE06": 1, "DD-r²SCAN": -12, "r²SCAN": -12}}}}, {"charge": -2, "net_spin_μB": 2, "structure_in_HSE06": {"point_group_within_0.04_Å": "1", "in_words": "One Ga has 5 O at 1.92 to 2.10 Å and 1 O at 2.29 Å, and lies 0.17 Å from a site of Zr, which in the perfect crystal has 7 neighbours at a mean 2.15 Å. One Nb has 7 O at 2.09 to 2.38 Å, and lies on a site of Zr, which in the perfect crystal has 7 neighbours at a mean 2.15 Å. The host's other largest moves are O by 0.30 Å. The largest moments, in μB, are 1.47 on Nb.", "nearest_atoms_Å": ["Nb 0.14 1.47 -1.34", "Ga -0.14 -1.47 1.34", "O 1.44 -0.39 1.57", "O 0.85 -2.94 0.50", "O -0.94 -0.24 -0.08", "O 0.52 -2.18 3.13", "O 1.90 0.38 -1.08", "O -1.75 -2.56 2.12", "O 1.38 3.02 -2.14", "O 0.94 2.21 0.49", "O -0.48 -0.02 -2.83", "O -1.46 2.62 -0.35", "O -1.37 0.07 2.49", "O -1.00 2.56 -3.02", "O -1.54 -2.74 -0.61"]}, "Bader_charges_and_volumes_in_HSE06": "Ga +2.04 e and 7.5 Å³; Nb +2.13 e and 12.2 Å³", "elastic_dipole_eV": {"HSE06": [2.3, -7.2, -4.0, 2.5, 0.2, 3.2], "DD-r²SCAN": [3.9, -8.5, -0.5, 2.4, -0.2, 3.7], "r²SCAN": [3.0, -8.6, -1.1, 2.2, -0.3, 3.2]}, "relaxation_volume_Å3": {"HSE06": -1.5, "DD-r²SCAN": 1.2, "r²SCAN": 0.6}, "relaxation_volume_with_the_Fermi_level_at_the_conduction_band_Å3": {"HSE06": -0.4, "DD-r²SCAN": 0.6, "r²SCAN": 0.3}, "slopes_of_the_formation_energy": {"meV_per_%_of_biaxial_strain": {"(0 0 1)": {"HSE06": 12, "DD-r²SCAN": 40, "r²SCAN": 44}}, "meV_per_%_of_strain_under_uniaxial_stress": {"[1 0 0]": {"HSE06": -56, "DD-r²SCAN": -78, "r²SCAN": -69}}}}], "levels": [{"transition": "(0/-1)", "notes": ["These charges' lowest forms are different centres, on unlike sites, along unlike axes or with their parts exchanged. So this level and its shifts hold only if the defect can move from one to the other."], "above_the_valence_band_eV": {"HSE06": 4.13, "DD-r²SCAN": 4.47, "r²SCAN": 3.5}, "growth_of_its_distance_from_the_valence_band_meV_per_GPa": {"HSE06": 12, "DD-r²SCAN": 20, "r²SCAN": 17}, "growth_of_its_distance_from_the_conduction_band_meV_per_GPa": {"HSE06": -16, "DD-r²SCAN": -18, "r²SCAN": -17}}, {"transition": "(-1/-2)", "notes": ["These charges' lowest forms are different centres, on unlike sites, along unlike axes or with their parts exchanged. So this level and its shifts hold only if the defect can move from one to the other."], "above_the_valence_band_eV": {"HSE06": 4.67, "DD-r²SCAN": 4.98, "r²SCAN": 3.9}, "growth_of_its_distance_from_the_valence_band_meV_per_GPa": {"HSE06": 18, "DD-r²SCAN": 25, "r²SCAN": 21}, "growth_of_its_distance_from_the_conduction_band_meV_per_GPa": {"HSE06": -21, "DD-r²SCAN": -24, "r²SCAN": -21}}], "agreement_of_the_methods": "Each of the defect's volumes and slopes has 3 methods. Of the 14 that aren't close to zero, they differ on the sign of 2 (the uniaxial slope for the charge -1 on [1 0 0] and the volume of the charge -2), and their range is a median 25% of the largest size. They agree on the order of the charges' volumes.", "series_in_HSE06": {"hydrostatic_pressure": {"volume_change_%": [-1.5, 0.0, 1.5], "pressure_GPa": [2.91, 0.0, -3.05], "band_gap_eV": [5.294, 5.296, 5.311], "charge_0": {"change_in_formation_energy_meV": [-117, 0, 114], "mean_distance_from_Nb_to_its_5_nearest_O_Å": [1.993, 1.993, 1.994], "mean_distance_from_Ga_to_its_5_nearest_O_Å": [2.013, 2.014, 2.014]}, "charge_-1": {"change_in_formation_energy_meV": [-71, 0, 87], "mean_distance_from_Ga_to_its_5_nearest_O_Å": [2.019, 2.019, 2.018], "mean_distance_from_Nb_to_its_5_nearest_O_Å": [2.068, 2.073, 2.078]}, "charge_-2": {"change_in_formation_energy_meV": [-6, 0, 41], "mean_distance_from_Ga_to_its_5_nearest_O_Å": [2.01, 2.012, 2.014], "mean_distance_from_Nb_to_its_6_nearest_O_Å": [2.169, 2.178, 2.188]}, "(0/-1)_between_different_centres_above_the_valence_band_eV": [4.175, 4.128, 4.101], "(-1/-2)_between_different_centres_above_the_valence_band_eV": [4.731, 4.665, 4.619]}, "biaxial_strain_on_(0 0 1)": {"strain_%": [-2.0, -1.0, 0.0, 1.0, 2.0], "stress_GPa": [-8.19, -4.09, 0.0, 3.97, 7.74], "volume_change_per_unit_strain": 1.05, "band_gap_eV": [5.553, 5.396, 5.296, 5.226, 5.17], "rise_of_the_valence_top_beyond_its_mean_slope_meV": [-42, -12, 0, -10, -36], "charge_0": {"change_in_formation_energy_meV": [-475, -226, 0, 193, 347], "mean_distance_from_Nb_to_its_5_nearest_O_Å": [1.978, 1.986, 1.993, 1.999, 2.003], "mean_distance_from_Ga_to_its_5_nearest_O_Å": [1.993, 2.005, 2.014, 2.02, 2.022]}, "charge_-1": {"change_in_formation_energy_meV": [-267, -132, 0, 120, 219], "mean_distance_from_Ga_to_its_5_nearest_O_Å": [2.002, 2.011, 2.019, 2.023, 2.023], "mean_distance_from_Nb_to_its_5_nearest_O_Å": [2.054, 2.064, 2.073, 2.082, 2.091]}, "charge_-2": {"change_in_formation_energy_meV": [-11, -8, 0, 12, 16], "mean_distance_from_Ga_to_its_5_nearest_O_Å": [1.993, 2.003, 2.012, 2.018, 2.022], "mean_distance_from_Nb_to_its_6_nearest_O_Å": [2.164, 2.171, 2.178, 2.185, 2.19]}, "(0/-1)_between_different_centres_above_the_valence_band_eV": [4.336, 4.223, 4.128, 4.056, 4.0], "(-1/-2)_between_different_centres_above_the_valence_band_eV": [4.922, 4.789, 4.665, 4.557, 4.462]}, "uniaxial_stress_along_[1 0 0]": {"strain_%": [-1.0, 0.0, 1.0], "stress_GPa": [-2.3, 0.0, 2.43], "volume_change_per_unit_strain": 0.47, "band_gap_eV": [5.296, 5.296, 5.285], "charge_0": {"change_in_formation_energy_meV": [-48, 0, 52], "mean_distance_from_Nb_to_its_5_nearest_O_Å": [1.992, 1.993, 1.995], "mean_distance_from_Ga_to_its_5_nearest_O_Å": [2.013, 2.014, 2.016]}, "charge_-1": {"change_in_formation_energy_meV": [1, 0, 2], "mean_distance_from_Ga_to_its_5_nearest_O_Å": [2.019, 2.019, 2.019], "mean_distance_from_Nb_to_its_5_nearest_O_Å": [2.071, 2.073, 2.077]}, "charge_-2": {"change_in_formation_energy_meV": [60, 0, -54], "mean_distance_from_Ga_to_its_5_nearest_O_Å": [2.01, 2.012, 2.015], "mean_distance_from_Nb_to_its_6_nearest_O_Å": [2.176, 2.178, 2.18]}, "(0/-1)_between_different_centres_above_the_valence_band_eV": [4.178, 4.128, 4.079], "(-1/-2)_between_different_centres_above_the_valence_band_eV": [4.724, 4.665, 4.609]}}, "run_times": ["HSE06 relaxation and search for lower states of the perfect supercell, in the DFT code (144 atoms): 37 s on one H200.", "HSE06 relaxation and search for lower states, in the DFT code, 3 runs (144 atoms): 34 to 52 s each on one H100.", "HSE06 relaxations and searches for lower states under strain of the perfect supercell, in the DFT code, 2 runs (144 atoms): 54 to 107 s each on one H100.", "HSE06 relaxations and searches for lower states under strain of the perfect supercell, in the DFT code (144 atoms): 51 s on one H200.", "HSE06 relaxations and searches for lower states under strain, in the DFT code, 3 runs (144 atoms): 226 to 300 s each on one H100.", "DD-r²SCAN relaxation and search for lower states of the perfect supercell, in the DFT code (144 atoms): 49 s on one H200.", "DD-r²SCAN relaxation and search for lower states, in the DFT code, 3 runs (144 atoms): 43 to 67 s each on one H100.", "r²SCAN relaxation and search for lower states of the perfect supercell, in the DFT code (144 atoms): 147 s on 8 vCPUs (AMD EPYC).", "r²SCAN relaxation and search for lower states, in the DFT code, 3 runs (144 atoms): 253 to 383 s each on 8 vCPUs (AMD EPYC 9755)."]}